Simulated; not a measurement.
{"material": "P6₃mc ZnS(10-10) [4H polytype] on P2₁/c SrNb₂O₆(011)", "family": "junctions of semiconductors and insulators", "design": {"substrate": "SrNb2O6", "film": "ZnS P6_3mc", "fit": 1}, "method": "One abrupt interface between two stoichiometric slabs in vacuum, at 0 K, with the film strained to the substrate. Indices are on the axes of each space group's standard setting. Each crystal was relaxed beforehand in r²SCAN+rVV10 in VASP. The learned potential PET-MAD ranked its faces and endings, and with D3 chose the arrangement, and but for magnetic metals and some other magnets set the film's thinning and inner displacements and each slab's far face, which DFT holds as they are. r²SCAN+rVV10 in our DFT code (PAW, 480 eV, dipole correction) relaxed up to 6 Å on each side of the interface, and the same atoms of each slab alone, for up to three pairs of endings. The values are those of the pair with the highest work of separation less the cost of its two cuts, which is the potential's less what the bare slabs gain in DFT. Band edges are those of the unstrained bulk crystals in HSE06, plus any spin–orbit shift from r²SCAN in VASP, lined up by the atoms' potentials in each slab's middle, and followed to the interface along any field there.", "check_against_measurements": {"summary": "The valence offsets were compared with published measurements on 103 pairs, whatever face was measured, and the conduction offsets on 40, many of them derived from measured gaps. They were 0.91 and 0.93 eV off (root mean square). Half of the valence offsets were within 0.38 eV, but 19 missed by over 1 eV, and the worst by 3.9 eV. Sorted afterwards, those with a face that is said to be made neutral by a partly filled plane, or with a warning of a field, did no better than predicting no change, and those with a gap of over 6 eV were about 1.2 eV off. The work and the dipole are unchecked. About a fifth of the library was added after this comparison: most of its magnets, ordered alloys and semimetals, every crystal of over 24 atoms, and those with Pr, Nd or a noble gas.", "properties": {"valence offset": {"bar": "missed, with a mean error in a change of 0.92 eV, against a bar of 0.35 and 1.76 for predicting no change", "least_change_taken_as_resolved": "0.95 eV"}, "conduction offset": {"bar": "missed, with a mean error in a change of 0.70 eV, against a bar of 0.35 and 1.42 for predicting no change", "least_change_taken_as_resolved": "0.95 eV"}}}, "warnings": ["Only those faces of SrNb₂O₆ that have small cells were tried, so it may have one of lower energy.", "Nothing tests how far the two crystals would react in time, or whether this interface could be grown. Other faces, endings or oxygen contents can give very different values."], "caution": "Some of these results are doubtful; see the notes after them.", "substrate": {"formula": "SrNb2O6", "space_group": "P2_1/c", "lattice_lengths_A": [7.688, 5.586, 11.003], "face": "(011)", "cells_in_the_ending": 1, "outer_planes_before_relaxing": "Sr, SrO₂ at 0.4 Å, O₃ at 1.2 Å, Nb₂O₅ at 1.6 Å (the cut goes through a plane of Sr₂, and leaves it partly filled, with Sr)", "on_the_relaxed_bare_face": "each element's outermost atom lies at a depth of 0.0 Å for O, 0.0 Å for Sr and 1.3 Å for Nb", "hse06_gap_eV": 4.51, "r2scan_rvv10_gap_without_spin_orbit_coupling_eV": 3.51, "spin_orbit_coupling_included": true, "bare_ionisation_energy_eV": 6.38, "bare_electron_affinity_eV": 1.87}, "film": {"formula": "ZnS", "space_group": "P6_3mc", "lattice_lengths_A": [3.796, 3.796, 12.425], "face": "(10-10)", "cells_in_the_ending": 1, "outer_planes_before_relaxing": "ZnS, Zn₂S₂ at 1.1 Å, ZnS at 2.2 Å", "on_the_relaxed_bare_face": "each element's outermost atom lies at a depth of 0.0 Å for S and 0.7 Å for Zn", "note": "The lattice lengths are the unstrained crystal's, and the bare levels the strained film's.", "hse06_gap_eV": 3.44, "r2scan_rvv10_gap_without_spin_orbit_coupling_eV": 2.73, "spin_orbit_coupling_included": true, "bare_ionisation_energy_eV": 6.81, "bare_electron_affinity_eV": 3.37}, "fit": "2 cells of ZnS(10-10) on 1 of SrNb₂O₆(011), with [1-210] along [100], in 94.9 Å² and 240 atoms; the film is strained by +1.3% and −0.7% in the plane and −0.3% along its normal", "values": {"valence_offset_eV": 1.2, "conduction_offset_eV": 0.13, "work_of_separation_J_per_m2": 0.78, "shortest_distance_across_A": 1.94, "interface_dipole_eV": 1.63, "alignment": "between types I and II, as the two conduction edges are nearly level"}, "standard_errors": {"work_of_separation_J_per_m2": 0.02, "valence_offset_eV": 0.15, "conduction_offset_eV": 0.15, "interface_dipole_eV": 0.23, "shortest_distance_across_A": 0.01}, "definitions": {"valence_offset_eV": "The film's valence edge less the substrate's.", "conduction_offset_eV": "The film's conduction edge less the substrate's.", "work_of_separation_J_per_m2": "The energy to part the interface into two relaxed slabs, with the film still strained.", "shortest_distance_across_A": "The shortest distance between an atom of the substrate and one of the film.", "interface_dipole_eV": "How far joining raises the film's levels against the substrate's, from where a common vacuum level puts them.", "standard_errors": "Rough allowances for tied endings, a field in a slab, charge in r²SCAN's bands or a semimetal's gap on the k-mesh. They aren't statistical, and leave out the method's own error."}, "search": ["the learned potential PET-MAD, with D3's dispersion, relaxed 32 placings of 2 pairs of endings, and has a work of separation of 0.80 J/m² for this one", "SrNb₂O₆ ends, before relaxing and in one cell of its face, in Sr, SrO₂ at 0.4 Å, O₃ at 1.2 Å, Nb₂O₅ at 1.6 Å (the cut goes through a plane of Sr₂, and leaves it partly filled, with Sr)", "ZnS ends, before relaxing and in one cell of its face, in ZnS, Zn₂S₂ at 1.1 Å, ZnS at 2.2 Å", "this ZnS is the 4H polytype, with four planes of anions to a repeat"], "other_endings": ["in the same DFT with SrNb₂O₆ ending in another arrangement of the same planes, which ranks 0.00 J/m² behind: valence offset +1.50 eV, conduction offset +0.44 eV, dipole +2.08 eV and work of separation 0.83 J/m², with a bare ionisation energy of 6.23 eV for SrNb₂O₆ and Zn–O nearest across (its joined cell's furthest atom, of Sr, moved 1.12 Å)", "another pair of endings ties with the first, in this ranking or in the potential's alone, so its values could have come first"], "bonding": "shortest distance across 1.94 Å (Zn–O, the film's atom first); contacts within 1.17 times their covalent radii and 0.7 Å of both atoms' shortest: Zn–O 2.1 per nm² at 1.94 Å, S–Sr 3.2 per nm² at 3.03–3.15 Å", "structure": {"cell_A": [[7.688, 0.0, 0.0], [0.068, 12.339, 0.0], [0.0, 0.0, 53.76]], "symbols": "Sr O Sr O O O O O O O Nb Nb O O Nb O Nb O O Nb O Nb O O Nb Nb O O O O O O O Sr O Sr Sr O Sr O O O O O O O Nb Nb O O Nb O Nb O O Nb O Nb O O Nb Nb O O O O O O O Sr O Sr Sr O Sr O O O O O O O Nb Nb O O Nb O Nb O O Nb O Nb O O Nb Nb O O O O O O O Sr O Sr Sr O Sr O O O O O O O Nb Nb O O Nb O Nb O O Nb O Nb O O Nb Nb O O O O O O O Sr O Sr Zn S Zn Zn S S Zn S Zn S Zn Zn S S Zn S Zn S Zn Zn S S Zn S Zn S Zn Zn S S Zn S Zn S Zn Zn S S Zn S Zn S Zn Zn S S Zn S Zn S Zn Zn S S Zn S Zn S Zn Zn S S Zn S Zn S Zn Zn S S Zn S Zn S Zn Zn S S Zn S Zn S Zn Zn S S Zn S Zn S Zn Zn S S Zn S", "substrate_atoms": 144, "positions_from_the_learned_potential_A": [[1.99, 1.76, 7.12], [3.6, 5.96, 7.11], [2.03, 7.79, 7.35], [0.42, 5.97, 7.11], [2.04, 10.53, 7.6], [3.7, 3.14, 7.98], [0.28, 3.14, 7.98], [4.09, 8.83, 8.3], [7.66, 8.84, 8.28], [5.85, 4.94, 8.65], [3.83, 10.87, 8.39], [0.08, 10.88, 8.39], [0.35, 0.37, 8.21], [3.62, 0.39, 8.25], [0.11, 4.96, 8.53], [5.86, 10.97, 8.16], [3.9, 4.95, 8.54], [5.85, 1.67, 9.26], [2.0, 5.09, 9.24], [4.05, 1.98, 9.74], [2.01, 8.25, 9.91], [0.03, 1.98, 9.77], [4.23, 6.47, 10.07], [7.48, 6.47, 10.07], [0.08, 8.26, 10.14], [4.04, 8.27, 10.15], [1.98, 1.92, 9.83], [0.31, 10.64, 10.17], [3.67, 10.63, 10.18], [7.54, 3.65, 10.53], [4.16, 3.65, 10.53], [5.86, 8.83, 10.52], [7.41, 0.94, 11.35], [5.85, 11.29, 11.41], [4.22, 0.96, 11.36], [5.85, 5.15, 11.64], [2.0, 4.28, 11.68], [3.57, 8.56, 12.09], [2.01, 10.66, 12.11], [0.43, 8.57, 12.1], [1.95, 0.75, 12.85], [3.65, 5.72, 12.98], [0.33, 5.72, 12.98], [4.2, 11.38, 13.23], [7.53, 11.38, 13.24], [5.83, 7.37, 13.3], [3.71, 1.16, 13.32], [7.64, 1.19, 13.34], [0.43, 3.02, 13.43], [3.5, 3.03, 13.46], [7.68, 7.5, 13.62], [5.8, 1.37, 13.63], [3.75, 7.51, 13.66], [5.84, 4.39, 14.13], [1.98, 7.64, 14.27], [4.08, 4.53, 14.74], [2.03, 10.66, 14.77], [0.15, 4.53, 14.78], [4.32, 9.01, 14.94], [7.39, 9.01, 14.97], [0.18, 10.84, 15.06], [4.11, 10.87, 15.08], [1.99, 4.66, 15.1], [0.3, 0.66, 15.16], [3.62, 0.66, 15.17], [7.49, 6.31, 15.42], [4.17, 6.32, 15.42], [5.88, 11.28, 15.55], [7.36, 3.52, 16.31], [5.8, 1.4, 16.32], [4.29, 3.55, 16.33], [5.84, 7.75, 16.67], [1.99, 6.81, 16.71], [3.54, 11.02, 17.05], [1.95, 0.82, 17.06], [0.46, 11.04, 17.07], [1.95, 3.28, 17.83], [3.65, 8.24, 17.96], [0.33, 8.25, 17.96], [4.14, 1.57, 18.22], [7.46, 1.57, 18.22], [5.83, 9.9, 18.28], [3.71, 3.69, 18.3], [7.64, 3.72, 18.33], [0.43, 5.55, 18.42], [3.5, 5.56, 18.45], [7.68, 10.03, 18.6], [5.8, 3.9, 18.61], [3.75, 10.04, 18.64], [5.84, 6.92, 19.12], [1.98, 10.17, 19.25], [4.08, 7.06, 19.72], [1.96, 0.85, 19.75], [0.15, 7.06, 19.76], [4.32, 11.53, 19.92], [7.39, 11.54, 19.95], [0.11, 1.03, 20.04], [4.04, 1.06, 20.07], [1.99, 7.19, 20.08], [0.3, 3.19, 20.14], [3.62, 3.19, 20.15], [7.49, 8.84, 20.4], [4.17, 8.85, 20.4], [5.81, 1.47, 20.53], [7.38, 5.96, 21.23], [5.81, 3.9, 21.31], [4.27, 5.96, 21.24], [5.83, 10.24, 21.75], [1.98, 9.46, 21.74], [3.51, 1.22, 22.05], [1.96, 3.3, 21.98], [0.36, 1.23, 22.06], [1.97, 5.8, 22.75], [3.72, 10.87, 23.0], [0.26, 10.87, 23.0], [4.08, 3.96, 23.21], [7.54, 3.95, 23.21], [5.78, 0.28, 23.57], [3.81, 6.35, 23.17], [0.1, 6.35, 23.17], [0.36, 8.16, 23.3], [3.59, 8.16, 23.31], [0.02, 0.29, 23.67], [5.81, 6.36, 23.38], [3.72, 0.29, 23.69], [5.83, 9.42, 24.27], [1.92, 0.47, 24.18], [3.95, 9.66, 24.88], [1.96, 3.64, 25.23], [0.06, 9.66, 24.89], [4.13, 1.86, 25.06], [7.45, 1.86, 25.08], [0.02, 3.73, 25.02], [3.92, 3.75, 25.01], [1.99, 9.65, 24.85], [0.23, 5.8, 24.96], [3.7, 5.81, 24.97], [7.49, 11.39, 25.51], [4.17, 11.4, 25.51], [5.8, 4.05, 25.6], [7.53, 8.51, 26.33], [5.82, 6.64, 25.87], [4.14, 8.52, 26.34], [5.76, 0.66, 26.38], [5.83, 1.04, 45.99], [5.88, 11.33, 46.65], [3.96, 10.53, 45.61], [3.93, 4.37, 44.88], [3.95, 8.26, 45.54], [3.91, 2.2, 45.46], [2.02, 7.86, 44.42], [2.01, 5.36, 44.31], [3.91, 1.35, 43.17], [3.96, 11.4, 43.29], [5.88, 10.71, 42.16], [5.85, 4.54, 42.1], [5.87, 8.39, 42.13], [5.83, 2.22, 42.18], [3.94, 7.64, 41.07], [3.93, 5.32, 41.08], [5.83, 1.47, 39.96], [5.89, 11.49, 39.95], [3.96, 10.73, 38.87], [3.93, 4.56, 38.88], [3.94, 8.41, 38.87], [3.91, 2.24, 38.88], [2.02, 7.64, 37.79], [2.01, 5.32, 37.8], [3.91, 1.47, 36.68], [3.96, 11.49, 36.67], [5.88, 10.73, 35.59], [5.85, 4.56, 35.6], [5.87, 8.41, 35.59], [5.83, 2.24, 35.6], [3.94, 7.64, 34.51], [3.93, 5.32, 34.52], [5.83, 1.47, 33.4], [5.89, 11.49, 33.4], [3.96, 10.72, 32.35], [3.91, 4.53, 32.33], [3.94, 8.4, 32.32], [3.91, 2.21, 32.33], [2.01, 7.55, 31.3], [2.0, 5.25, 31.23], [3.88, 1.67, 30.06], [4.0, 11.55, 30.11], [5.89, 10.4, 29.61], [5.84, 4.53, 29.0], [5.85, 8.26, 29.1], [5.84, 2.21, 28.97], [3.81, 7.59, 28.01], [3.91, 5.28, 27.96], [1.99, 1.04, 45.99], [2.04, 11.33, 46.65], [0.12, 10.53, 45.61], [0.09, 4.37, 44.88], [0.1, 8.26, 45.54], [0.07, 2.2, 45.46], [5.87, 7.86, 44.42], [5.85, 5.36, 44.31], [0.06, 1.35, 43.17], [0.12, 11.4, 43.29], [2.04, 10.71, 42.16], [2.0, 4.54, 42.1], [2.02, 8.39, 42.13], [1.99, 2.22, 42.18], [0.1, 7.64, 41.07], [0.08, 5.32, 41.08], [1.99, 1.47, 39.96], [2.04, 11.49, 39.95], [0.12, 10.73, 38.87], [0.08, 4.56, 38.88], [0.1, 8.41, 38.87], [0.07, 2.24, 38.88], [5.86, 7.64, 37.79], [5.85, 5.32, 37.8], [0.06, 1.47, 36.68], [0.12, 11.49, 36.67], [2.04, 10.73, 35.59], [2.01, 4.56, 35.6], [2.02, 8.41, 35.59], [1.99, 2.24, 35.6], [0.1, 7.64, 34.51], [0.08, 5.32, 34.52], [1.99, 1.47, 33.4], [2.04, 11.49, 33.4], [0.12, 10.72, 32.35], [0.1, 4.53, 32.33], [0.09, 8.4, 32.32], [0.07, 2.21, 32.33], [5.86, 7.52, 31.3], [5.85, 5.24, 31.27], [0.12, 1.68, 30.05], [0.08, 11.55, 30.11], [2.04, 10.6, 29.53], [2.0, 4.46, 28.96], [2.0, 8.41, 29.11], [2.01, 2.16, 28.88], [0.19, 7.57, 27.99], [0.08, 5.27, 27.94]], "relaxed_positions_A": [[1.99, 1.76, 7.12], [3.6, 5.96, 7.11], [2.03, 7.79, 7.35], [0.42, 5.97, 7.11], [2.04, 10.53, 7.6], [3.7, 3.14, 7.98], [0.28, 3.14, 7.98], [4.09, 8.83, 8.3], [7.66, 8.84, 8.28], [5.85, 4.94, 8.65], [3.83, 10.87, 8.39], [0.08, 10.88, 8.39], [0.35, 0.37, 8.21], [3.62, 0.39, 8.25], [0.11, 4.96, 8.53], [5.86, 10.97, 8.16], [3.9, 4.95, 8.54], [5.85, 1.67, 9.26], [2.0, 5.09, 9.24], [4.05, 1.98, 9.74], [2.01, 8.25, 9.91], [0.03, 1.98, 9.77], [4.23, 6.47, 10.07], [7.48, 6.47, 10.07], [0.08, 8.26, 10.14], [4.04, 8.27, 10.15], [1.98, 1.92, 9.83], [0.31, 10.64, 10.17], [3.67, 10.63, 10.18], [7.54, 3.65, 10.53], [4.16, 3.65, 10.53], [5.86, 8.83, 10.52], [7.41, 0.94, 11.35], [5.85, 11.29, 11.41], [4.22, 0.96, 11.36], [5.85, 5.15, 11.64], [2.0, 4.28, 11.68], [3.57, 8.56, 12.09], [2.01, 10.66, 12.11], [0.43, 8.57, 12.1], [1.95, 0.75, 12.85], [3.65, 5.72, 12.98], [0.33, 5.72, 12.98], [4.2, 11.38, 13.23], [7.53, 11.38, 13.24], [5.83, 7.37, 13.3], [3.71, 1.16, 13.32], [7.64, 1.19, 13.34], [0.43, 3.02, 13.43], [3.5, 3.03, 13.46], [7.68, 7.5, 13.62], [5.8, 1.37, 13.63], [3.75, 7.51, 13.66], [5.84, 4.39, 14.13], [1.98, 7.64, 14.27], [4.08, 4.53, 14.74], [2.03, 10.66, 14.77], [0.15, 4.53, 14.78], [4.32, 9.01, 14.94], [7.39, 9.01, 14.97], [0.18, 10.84, 15.06], [4.11, 10.87, 15.08], [1.99, 4.66, 15.1], [0.3, 0.66, 15.16], [3.62, 0.66, 15.17], [7.49, 6.31, 15.42], [4.17, 6.32, 15.42], [5.88, 11.28, 15.55], [7.36, 3.52, 16.31], [5.8, 1.4, 16.32], [4.29, 3.55, 16.33], [5.84, 7.75, 16.67], [1.99, 6.81, 16.71], [3.54, 11.02, 17.05], [1.95, 0.82, 17.06], [0.46, 11.04, 17.07], [1.95, 3.28, 17.83], [3.65, 8.24, 17.96], [0.33, 8.25, 17.96], [4.14, 1.57, 18.22], [7.46, 1.57, 18.22], [5.83, 9.9, 18.28], [3.71, 3.69, 18.3], [7.64, 3.72, 18.33], [0.43, 5.55, 18.42], [3.5, 5.56, 18.45], [7.68, 10.03, 18.6], [5.8, 3.9, 18.61], [3.75, 10.04, 18.64], [5.84, 6.92, 19.12], [1.98, 10.17, 19.25], [4.08, 7.06, 19.72], [1.96, 0.85, 19.75], [0.15, 7.06, 19.76], [4.32, 11.53, 19.92], [7.39, 11.54, 19.95], [0.11, 1.03, 20.04], [4.04, 1.06, 20.07], [1.99, 7.19, 20.08], [0.3, 3.19, 20.14], [3.62, 3.19, 20.15], [7.49, 8.84, 20.4], [4.17, 8.85, 20.4], [5.81, 1.47, 20.53], [7.38, 5.97, 21.24], [5.81, 3.9, 21.32], [4.27, 5.97, 21.25], [5.83, 10.24, 21.76], [1.98, 9.45, 21.74], [3.52, 1.22, 22.05], [1.96, 3.32, 21.97], [0.37, 1.24, 22.05], [1.97, 5.81, 22.75], [3.71, 10.86, 23.0], [0.27, 10.86, 22.99], [4.08, 3.96, 23.22], [7.55, 3.96, 23.23], [5.78, 0.27, 23.53], [3.8, 6.33, 23.18], [0.1, 6.33, 23.19], [0.36, 8.14, 23.31], [3.6, 8.14, 23.32], [0.02, 0.28, 23.66], [5.82, 6.33, 23.4], [3.71, 0.29, 23.69], [5.83, 9.41, 24.26], [1.92, 0.48, 24.18], [3.95, 9.65, 24.87], [1.97, 3.62, 25.25], [0.07, 9.65, 24.87], [4.15, 1.86, 25.04], [7.43, 1.86, 25.06], [0.02, 3.73, 25.03], [3.92, 3.74, 25.03], [1.99, 9.66, 24.84], [0.24, 5.79, 24.99], [3.7, 5.79, 24.99], [7.49, 11.4, 25.49], [4.19, 11.41, 25.49], [5.81, 4.04, 25.62], [7.53, 8.52, 26.33], [5.82, 6.65, 25.89], [4.14, 8.53, 26.34], [5.78, 0.64, 26.4], [5.82, 1.04, 46.01], [5.87, 11.33, 46.68], [3.95, 10.53, 45.63], [3.92, 4.37, 44.9], [3.93, 8.26, 45.56], [3.9, 2.2, 45.48], [2.01, 7.86, 44.44], [1.99, 5.36, 44.33], [3.89, 1.35, 43.2], [3.95, 11.4, 43.31], [5.87, 10.71, 42.18], [5.84, 4.54, 42.12], [5.85, 8.39, 42.16], [5.82, 2.22, 42.2], [3.93, 7.64, 41.09], [3.91, 5.32, 41.1], [5.82, 1.47, 39.98], [5.87, 11.49, 39.98], [3.95, 10.73, 38.89], [3.91, 4.56, 38.9], [3.93, 8.41, 38.89], [3.9, 2.24, 38.9], [2.01, 7.64, 37.81], [1.99, 5.32, 37.82], [3.89, 1.47, 36.7], [3.95, 11.49, 36.7], [5.87, 10.73, 35.62], [5.84, 4.56, 35.62], [5.85, 8.41, 35.62], [5.82, 2.24, 35.62], [3.93, 7.64, 34.53], [3.91, 5.32, 34.54], [5.82, 1.47, 33.43], [5.87, 11.49, 33.42], [3.95, 10.72, 32.37], [3.9, 4.53, 32.35], [3.93, 8.4, 32.33], [3.89, 2.21, 32.36], [2.0, 7.54, 31.32], [1.99, 5.26, 31.25], [3.86, 1.67, 30.08], [3.98, 11.55, 30.12], [5.87, 10.42, 29.61], [5.83, 4.54, 29.01], [5.85, 8.27, 29.1], [5.82, 2.21, 28.99], [3.8, 7.61, 28.01], [3.9, 5.29, 27.97], [1.97, 1.04, 46.01], [2.02, 11.33, 46.68], [0.1, 10.53, 45.63], [0.07, 4.37, 44.9], [0.09, 8.26, 45.56], [0.05, 2.2, 45.48], [5.85, 7.86, 44.44], [5.84, 5.36, 44.33], [0.05, 1.35, 43.2], [0.1, 11.4, 43.31], [2.03, 10.71, 42.18], [1.99, 4.54, 42.12], [2.01, 8.39, 42.16], [1.97, 2.22, 42.2], [0.08, 7.64, 41.09], [0.07, 5.32, 41.1], [1.97, 1.47, 39.98], [2.03, 11.49, 39.98], [0.1, 10.73, 38.89], [0.07, 4.56, 38.9], [0.09, 8.41, 38.89], [0.05, 2.24, 38.9], [5.85, 7.64, 37.81], [5.84, 5.32, 37.82], [0.05, 1.47, 36.7], [0.1, 11.49, 36.7], [2.03, 10.73, 35.62], [1.99, 4.56, 35.62], [2.01, 8.41, 35.62], [1.97, 2.24, 35.62], [0.08, 7.64, 34.53], [0.07, 5.32, 34.54], [1.97, 1.47, 33.43], [2.03, 11.49, 33.42], [0.11, 10.72, 32.37], [0.08, 4.53, 32.35], [0.08, 8.4, 32.33], [0.05, 2.21, 32.35], [5.85, 7.52, 31.3], [5.84, 5.24, 31.29], [0.09, 1.68, 30.08], [0.07, 11.56, 30.13], [2.02, 10.61, 29.52], [1.99, 4.46, 28.98], [1.99, 8.42, 29.13], [1.98, 2.16, 28.9], [0.19, 7.59, 28.0], [0.07, 5.28, 27.96]], "largest_force_eV_per_A": 0.03}, "notes_on_the_results": {"warnings": ["SrNb₂O₆'s bare levels, and so the dipole, are those of its partly filled plane, and may be far from a real surface's. So may the line-up, where the crystals hardly bond."]}, "run_times": ["structure search with the learned potential PET-MAD and D3 (240 atoms): 714 s on 16 vCPUs (AMD EPYC).", "r²SCAN+rVV10 potentials and edges of a bulk crystal in our DFT code, 2 runs (8 to 36 atoms): 7 to 17 s each on 16 vCPUs (AMD EPYC).", "HSE06 band edges of a bulk crystal in our DFT code (36 atoms): 12 s on 60 vCPUs (AMD EPYC).", "HSE06 band edges of a bulk crystal in our DFT code (8 atoms): 20 s on 16 vCPUs (Intel Xeon).", "r²SCAN+rVV10 relaxation of a slab in our DFT code, 5 runs (96 to 240 atoms): 74 to 1,208 s each on 16 vCPUs (AMD EPYC, Intel Xeon).", "r²SCAN+rVV10 single point of a slab in our DFT code, 5 runs (96 to 240 atoms): 98 to 606 s each on 16 vCPUs (Intel Xeon)."]}